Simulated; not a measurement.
{"property": "nucleation of a metal on a surface: a small cluster, flat against heaped", "metal": "Ti", "atoms": 6, "substrate": "monolayer MoS₂", "series": ["Ti clusters on monolayer MoS₂, by the number of atoms", "Clusters of 6 atoms on monolayer MoS₂, by the metal", "Clusters of 6 Ti atoms, by the substrate"], "slab": "It's one free-standing layer. Its cell has 48 atoms.", "method": "Plane-wave PAW DFT, with a dipole correction, a 2×2 k-mesh and 0.03 eV of Gaussian smearing, from which the energies are extrapolated to none. r²SCAN+rVV10 (cutoff 450 eV) chose the structures. PBEsol (420 eV) and rev-vdW-DF2 (420 eV) relaxed those again wherever they give a value, with no wider search. Each of these has its own lattice constant. HSE06+D3(BJ) (420 eV) gives single points on r²SCAN+rVV10's structures. In the DFT code each final energy had a search for lower electronic states with collinear spins, which doesn't try every magnetic order. There is no spin–orbit, zero-point or thermal term, and no vibrations were calculated. The free atom is in each method's lowest state, which needn't be the real atom's.", "search": "The learned potentials PET-MAD-S v1.6.0 and PET-OMat-S v1.0.0 (with D3) and a third one relaxed 490 random, grown and altered starts, and any that split or came within 4.3 Å of its periodic image was dropped. r²SCAN+rVV10 at 450 eV on a 1×1 k-mesh shifted off Γ began to relax 24 of their low structures, and went on with 3, of which 3 had the full settings. A potential also chose some of the relaxations' steps, but every structure here ends on DFT's own forces (at most 0.06 eV/Å, or 0.08 in the other relaxed methods). In PBEsol and rev-vdW-DF2 the lone adatom is a lower one, at another site or spin than the one that is printed, from a separate search for its diffusion in the same cell. The clusters had no such search, so that is left out of the agreement on the binding's sign.", "definitions": "A cluster is heaped if an atom sits on top of others, or stands over 1.2 Å above one and clearly further from the slab, so an upright one counts. Any other is called flat, and can be tilted, puckered or even three-dimensional. Either may be a saddle. One under which a bond of the slab has parted counts apart, as reacted. Reactions, alloying and defects weren't searched for. But for their difference, the energies are of the lower of flat and heaped, and a positive binding is a gain.", "known_errors": "This method missed our own marks against measurements. In r²SCAN+rVV10, dimers' binding on metals had a median error of 47% (0.09 eV; always guessing the measured median gives 34%), too strong in 6 of 14, with the right sign in 10 of 11 changes over 0.1 eV. Lone atoms' binding, nearly all on metals, had a median error of 26% (0.53 eV; always guessing the measured median gives 15%), too strong in 21 of 26, with the right sign in 48 of 62 changes over 0.1 eV. Whether the flat cluster of six is the lower gave the observed wetting in 50 of 59 pairs, and wrongly said 'wets' in 9 and 'does not wet' in 0, while guessing that metals alone are wetted gets 50. No nitride, silica or passivated face was among these. A search of twice the effort from another seed, on 25 random pairs of this sort, ended over 0.1 eV lower for 8 of 129 structures and as much higher for 1 (by at most 1.2 eV, or 11% of that one's binding against free atoms). It found 6 forms that the first hadn't, and missed 3. With a denser mesh (and a metal one layer thicker) or a wider sheet, the binding per atom of 12 clusters of four against free atoms moved by at most 0.09 eV (2%). Heaped less flat moved by at most 0.11 eV (10% of its mean size), but for one case whose new search missed the lowest heap, by 2.0 eV.", "doubts": ["Some of these results are doubtful; see the notes after them."], "energies_eV": {"heaped less flat, for the whole cluster (positive if flat is lower)": {"r²SCAN+rVV10": 0.16, "PBEsol": 0.1, "rev-vdW-DF2": -0.07, "HSE06+D3(BJ)": 0.06}, "binding per atom, against lone adatoms": {"r²SCAN+rVV10": 1.17, "PBEsol": 1.36, "rev-vdW-DF2": 1.25, "HSE06+D3(BJ)": 1.02}, "binding of the last atom, against a lone adatom": {"r²SCAN+rVV10": 1.47, "PBEsol": 1.38, "rev-vdW-DF2": 1.34}, "energy per atom over the bulk metal": {"r²SCAN+rVV10": 1.28, "PBEsol": 1.3, "rev-vdW-DF2": 1.31}, "binding per atom, against free atoms": {"r²SCAN+rVV10": 3.59, "PBEsol": 4.52, "rev-vdW-DF2": 4.08, "HSE06+D3(BJ)": 3.43}, "binding against two clusters, of 4 and 2 atoms": {"r²SCAN+rVV10": 1.95, "PBEsol": 2.04, "rev-vdW-DF2": 1.95, "HSE06+D3(BJ)": 1.64}, "binding against two clusters, of 3 and 3 atoms": {"r²SCAN+rVV10": 0.38, "PBEsol": -0.17, "rev-vdW-DF2": -0.1}}, "agreement_on_the_sign": {"heaped less flat, for the whole cluster (positive if flat is lower)": "the methods disagree", "binding per atom, against lone adatoms": "all 2 methods agree"}, "reacted_over_the_lowest_intact_in_r²SCAN+rVV10_eV": -4.46, "structures_in_r²SCAN+rVV10": {"surface_cell_ang": [[12.69, 0.0], [6.34, 10.99]], "flat": {"shape": "planar", "raised_atoms": 0, "distances_between_neighbours_ang": [2.96, 2.96, 2.96, 2.98, 2.98, 2.98, 2.98, 2.98, 2.98], "each_atom's_nearest_in_the_slab_ang": ["S 2.29, S 2.29, S 2.48", "S 2.26, S 2.34, S 2.34", "S 2.26, S 2.34, S 2.34", "S 2.29, S 2.29, S 2.48", "S 2.29, S 2.29, S 2.48", "S 2.26, S 2.34, S 2.34"], "heights_over_the_clean_slab's_highest_atom_but_H_ang": [1.49, 1.47, 1.47, 1.49, 1.5, 1.47], "largest_move_of_a_slab_atom_but_H_ang": 0.19, "bader_charge_e": 5.7, "atoms'_Hirshfeld_moments_muB": [1.4, 0.2, 0.2, 1.4, 1.4, 0.2], "moment_of_the_cell_muB": 6.0, "highest_filled_and_lowest_empty_level_on_the_mesh_from_the_vacuum_eV": [-3.59, -3.26], "binding_within_the_cluster_lifted_off_and_frozen_eV": 8.7, "binding_of_that_frozen_cluster_to_the_slab_eV": 12.85, "distance_to_its_periodic_image_ang": 6.7, "atoms_from_its_middle_ang": ["Ti -2.98 1.72 0.01", "Ti 0.00 1.71 -0.01", "Ti 1.48 -0.86 -0.01", "Ti 0.00 -3.44 0.01", "Ti 2.98 1.72 0.01", "Ti -1.48 -0.86 -0.01"], "nearest_slab_atoms_ang": ["S 0.00 0.00 -1.50", "S 1.72 -2.77 -1.34", "S -1.54 2.87 -1.34", "S -3.25 -0.10 -1.34", "S -1.72 -2.77 -1.34", "S 3.25 -0.10 -1.34", "S 1.54 2.87 -1.34", "S 4.73 2.73 -1.42", "S -4.73 2.73 -1.42", "S 0.00 -5.46 -1.42", "Mo -3.15 1.82 -3.04", "Mo 0.00 -3.64 -3.04", "Mo 3.15 1.82 -3.04", "Mo 0.00 1.78 -3.15", "Mo 1.54 -0.89 -3.15", "Mo -1.54 -0.89 -3.15"]}, "heaped": {"shape": "three-dimensional", "raised_atoms": 1, "distances_between_neighbours_ang": [2.51, 2.62, 2.71, 2.76, 2.83, 2.84, 2.87, 2.87, 3.0, 3.05, 3.46], "each_atom's_nearest_in_the_slab_ang": ["S 3.54", "S 2.28, S 2.33", "S 2.29, S 2.35, S 2.36", "S 2.30, S 2.32, S 2.49", "S 2.28, S 2.31, S 2.55", "S 2.27, S 2.32, S 2.60"], "heights_over_the_clean_slab's_highest_atom_but_H_ang": [3.51, 1.58, 1.44, 1.54, 1.56, 1.54], "largest_move_of_a_slab_atom_but_H_ang": 0.27, "bader_charge_e": 4.34, "atoms'_Hirshfeld_moments_muB": [2.2, -0.9, 0.4, 1.2, 0.5, 0.6], "moment_of_the_cell_muB": 4.0, "highest_filled_and_lowest_empty_level_on_the_mesh_from_the_vacuum_eV": [-3.32, -3.14], "binding_within_the_cluster_lifted_off_and_frozen_eV": 11.14, "binding_of_that_frozen_cluster_to_the_slab_eV": 10.25, "distance_to_its_periodic_image_ang": 7.0, "atoms_from_its_middle_ang": ["Ti -0.22 -0.28 1.65", "Ti -2.79 0.98 -0.28", "Ti 0.07 1.11 -0.42", "Ti -1.50 -1.45 -0.32", "Ti 1.55 -1.35 -0.30", "Ti 2.89 1.00 -0.32"], "nearest_slab_atoms_ang": ["S 3.33 -0.78 -1.66", "S 0.03 -0.68 -1.86", "S -3.26 -0.76 -1.68", "S 1.60 2.20 -1.83", "S -1.51 2.19 -1.80", "S -1.55 -3.40 -1.87", "S 1.62 -3.39 -1.84", "S 4.75 2.06 -1.80", "S -4.67 2.06 -1.79", "Mo 0.03 1.15 -3.52", "Mo 3.19 1.15 -3.42", "Mo -3.10 1.15 -3.41", "Mo -1.57 -1.56 -3.48", "Mo 1.65 -1.56 -3.46"]}, "reacted": {"shape": "three-dimensional", "distances_between_neighbours_ang": [2.44, 2.68, 2.84, 2.84, 2.94, 2.96, 2.98, 3.01, 3.49], "each_atom's_nearest_in_the_slab_ang": ["S 2.32, S 2.47, S 2.49", "S 2.51, S 2.57, Mo 2.71, S 2.73, S 2.75", "S 2.37, S 2.42", "S 2.29, S 2.37, S 2.44", "S 2.31, S 2.38, S 2.60", "S 2.39, S 2.51, S 2.55, Mo 2.57, Mo 2.62"], "heights_over_the_clean_slab's_highest_atom_but_H_ang": [1.47, 0.53, 3.02, 1.43, 1.41, 0.18], "slab_bonds_parted": {"Mo–S": 6}, "largest_move_of_a_slab_atom_but_H_ang": 2.79, "bader_charge_e": 6.26, "atoms'_Hirshfeld_moments_muB": [1.3, -0.2, 1.2, -0.9, 0.7, 0.1], "moment_of_the_cell_muB": 2.0, "highest_filled_and_lowest_empty_level_on_the_mesh_from_the_vacuum_eV": [-3.78, -3.63], "distance_to_its_periodic_image_ang": 7.7, "atoms_from_its_middle_ang": ["Ti 0.57 2.40 0.13", "Ti -1.09 -1.04 -0.81", "Ti 0.29 -0.16 1.68", "Ti 0.92 -2.56 0.10", "Ti 2.12 0.01 0.07", "Ti -2.82 1.35 -1.16"], "nearest_slab_atoms_ang": ["S -0.93 -2.23 1.39", "S 0.73 0.84 -1.58", "S 2.62 -1.82 -1.37", "S -1.47 1.15 0.81", "S 0.97 -4.48 -1.40", "S -0.71 3.67 -1.56", "S -5.29 1.05 -1.44", "S -3.76 3.69 -1.47", "Mo -3.82 0.14 -3.19", "S -3.54 -1.51 -1.42", "S 4.08 0.98 -1.34", "Mo -2.27 2.88 -3.22", "Mo -0.76 0.19 -3.21", "S 2.47 3.71 -1.33", "Mo -2.15 -2.63 -2.99", "Mo 0.94 -2.58 -2.93", "Mo 2.52 0.08 -3.01", "Mo 0.98 2.83 -3.04"]}}, "states_in_HSE06+D3(BJ)": {"flat": {"moment_of_the_cell_muB": 6.0, "highest_filled_and_lowest_empty_level_on_the_mesh_from_the_vacuum_eV": [-3.58, -3.01]}, "heaped": {"moment_of_the_cell_muB": 4.0, "highest_filled_and_lowest_empty_level_on_the_mesh_from_the_vacuum_eV": [-3.36, -2.92]}, "clean slab": {"band_edges_from_the_vacuum_on_a_3x3_mesh_through_Gamma_eV": [-6.38, -4.23]}, "D3's_part_of_heaped_less_flat_which_can_jump_with_coordination_eV": 0.3}, "lone_adatom": {"binding_against_the_free_atom_eV": {"r²SCAN+rVV10": 2.42, "PBEsol": 3.16, "rev-vdW-DF2": 2.83, "HSE06+D3(BJ)": 2.41}, "in_r²SCAN+rVV10": {"each_atom's_nearest_in_the_slab_ang": ["S 2.33, S 2.33, S 2.34"], "heights_over_the_clean_slab's_highest_atom_but_H_ang": [1.42], "largest_move_of_a_slab_atom_but_H_ang": 0.12, "bader_charge_e": 1.23, "atoms'_Hirshfeld_moments_muB": [2.0], "moment_of_the_cell_muB": 4.0, "highest_filled_and_lowest_empty_level_on_the_mesh_from_the_vacuum_eV": [-3.83, -3.54]}}, "free_atom's_unpaired_electrons": {"r²SCAN+rVV10": 4.0, "PBEsol": 4.0, "rev-vdW-DF2": 3.5, "HSE06+D3(BJ)": 2.0}, "bulk_metal_cohesive_energy_eV": {"r²SCAN+rVV10": 4.87, "PBEsol": 5.82, "rev-vdW-DF2": 5.38}, "clean_slab_in_r²SCAN+rVV10": {"band_edges_from_the_vacuum_on_a_3x3_mesh_through_Gamma_eV": [-6.16, -4.39]}, "other_runs": "Those of the lone adatom, the clean slab and the other references are in this pair's record of two atoms, and each smaller cluster's in its own.", "notes_on_the_results": {"doubts": ["The lone adatom is only metastable. A separate search found one that stretches or opens a bond of the surface, and is more strongly bound by 0.70 eV in PBEsol (18% of its binding), 0.73 eV in rev-vdW-DF2 (20% of its binding) and 0.65 eV in r²SCAN+rVV10 (21% of its binding).", "With 2, 3, 4, 5 and 6 Ti a reacted structure lies lower in r²SCAN+rVV10, so the intact ones that the energies use are only metastable.", "The program questioned the state or energy of the heaped cluster in HSE06+D3(BJ) (lost_charge_order)."]}, "run_times": ["relaxations with a learned potential, and not DFT, 5 runs (54 atoms): 2 to 26 s each on one shared H100.", "search for a cluster's structures on the learned potential PET-MAD-S v1.6.0 (54 atoms): 198 s on 8 vCPUs (AMD EPYC).", "search for a cluster's structures on the learned potential PET-OMat-S v1.0.0 (54 atoms): 214 s on 8 vCPUs (AMD EPYC).", "r²SCAN+rVV10 points of a first look at a cluster, in the DFT code, 11 runs (54 atoms): 75 to 357 s each on 8 vCPUs (AMD EPYC, Intel Xeon).", "r²SCAN+rVV10 points of a first look at a cluster (first steps chosen on PET-MAD-S v1.6.0, corrected to them), in the DFT code, 8 runs (54 atoms): 117 to 433 s each on 8 vCPUs (AMD EPYC, Intel Xeon).", "r²SCAN+rVV10 points of a first look at a cluster (first steps chosen on PET-OMat-S v1.0.0, corrected to them), in the DFT code, 5 runs (54 atoms): 138 to 242 s each on 8 vCPUs (AMD EPYC, Intel Xeon).", "r²SCAN+rVV10 points that relax a cluster (first steps chosen on PET-MAD-S v1.6.0, corrected to them), in the DFT code (54 atoms): 66 s on 8 vCPUs (AMD EPYC).", "r²SCAN+rVV10 points that relax a cluster (first steps chosen on PET-OMat-S v1.0.0, corrected to them), in the DFT code (54 atoms): 364 s on 8 vCPUs (AMD EPYC).", "r²SCAN+rVV10 points that relax a cluster, in the DFT code (54 atoms): 265 s on 8 vCPUs (AMD EPYC).", "r²SCAN+rVV10 points that relax a cluster, with the search for lower states (first steps chosen on PET-MAD-S v1.6.0, corrected to them), in the DFT code (54 atoms): 862 s on 16 vCPUs (Intel Xeon).", "r²SCAN+rVV10 points that relax a cluster, with the search for lower states (first steps chosen on PET-OMat-S v1.0.0, corrected to them), in the DFT code (54 atoms): 2,417 s on 16 vCPUs (AMD EPYC).", "r²SCAN+rVV10 points that relax a cluster, with the search for lower states, in the DFT code (54 atoms): 1,363 s on 16 vCPUs (AMD EPYC 9755).", "PBEsol points that relax a cluster, with the search for lower states (first steps chosen on PET-MAD-S v1.6.0, corrected to them), in the DFT code (54 atoms): 179 s on 16 vCPUs (AMD EPYC).", "rev-vdW-DF2 points that relax a cluster, with the search for lower states (first steps chosen on PET-MAD-S v1.6.0, corrected to them), in the DFT code (54 atoms): 402 s on 16 vCPUs (Intel Xeon).", "HSE06+D3(BJ) single point of a cluster on its slab, with the search for lower states, in the DFT code, 2 runs (54 atoms): 3,931 to 5,728 s each on 32 vCPUs (AMD EPYC, Intel Xeon).", "r²SCAN+rVV10 single points of a cluster lifted off its slab, with the search for lower states, in the DFT code, 2 runs (6 atoms): 1,577 to 2,204 s each on 8 vCPUs (Intel Xeon).", "PBEsol points that relax a cluster, with the search for lower states (first steps chosen on PET-OMat-S v1.0.0, corrected to them), in the DFT code (54 atoms): 128 s on 16 vCPUs (AMD EPYC 9R45).", "rev-vdW-DF2 points that relax a cluster, with the search for lower states (first steps chosen on PET-OMat-S v1.0.0, corrected to them), in the DFT code (54 atoms): 372 s on 16 vCPUs (AMD EPYC 9755)."]}